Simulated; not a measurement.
{"material": "P4/mmm NbRu(111) on P-3m1 Pr₂O₂S(01-11)", "family": "metals on semiconductors and insulators", "design": {"substrate": "Pr2O2S", "film": "NbRu", "fit": 1}, "method": "One abrupt interface between two stoichiometric slabs in vacuum, at 0 K, with the film strained to the substrate. Indices are on the axes of each space group's standard setting. Each crystal was relaxed beforehand in r²SCAN+rVV10 in VASP. The learned potential PET-MAD ranked its faces and endings, and with D3 chose the arrangement, and but for magnetic metals and some other magnets set the film's thinning and inner displacements and each slab's far face, which DFT holds as they are. r²SCAN+rVV10 in our DFT code (PAW, 480 eV, dipole correction) relaxed up to 6 Å on each side of the interface, and the same atoms of each slab alone, for up to three pairs of endings. The values are those of the pair with the highest work of separation less the cost of its two cuts, which is the potential's less what the bare slabs gain in DFT. Band edges are those of the unstrained bulk crystals in HSE06, plus any spin–orbit shift from r²SCAN in VASP, lined up by the atoms' potentials in each slab's middle, and followed to the interface along any field there.", "check_against_measurements": {"summary": "The barriers were compared with published measurements on 249 pairs, whatever face was measured and with a pair's two barriers related by its measured gap, and were 0.45 eV off for electrons and 0.53 for holes (root mean square), with the largest misses on wide gaps. Their differences between two substrates under one metal beat predicting none, though for electrons only narrowly without the gaps of over 5 eV, but those between two metals on one substrate didn't: they were 0.44 eV off against 0.38, though 70% of those measured at 0.2 eV or more had the right sign. The works were compared with those of 62 pairs, mostly from liquid drops on ceramics or glass and then raised by 28% (the median by which the solid metals' calculated surface energies exceed their liquids' measured surface tensions), and were 0.76 J/m² too high on average, most of all on nitrides, SiC and diamond, and their differences were worse than predicting none (1.04 against 0.54 J/m²). The dipole is unchecked. Where two metals' barriers were calculated to differ by 0.65 eV or more, the measured difference was typically a third of that, so a ranking of metals is the calculation's, and may not hold in real contacts. The 25 electron barriers that were calculated at 0.6 eV or less, with 1.5 eV or more for holes, were 0.5 eV too low on average. About a fifth of the library was added after this comparison: most of its magnets, ordered alloys and semimetals, every crystal of over 24 atoms, and those with Pr, Nd or a noble gas. Eleven electron barriers with those metals, seven of them Cr's, were then 0.77 eV off, or 0.43 without Cr on BN, which was 2.2 eV too low. Three more were stopped unfinished.", "properties": {"electron barrier": {"bar": "missed, with an error in a change of substrate of 0.63 eV, against a bar of 0.40 and 1.31 for predicting no change", "least_change_taken_as_resolved": "0.65 eV"}, "hole barrier": {"bar": "missed, with an error in a change of substrate of 0.80 eV, against a bar of 0.40 and 1.71 for predicting no change", "least_change_taken_as_resolved": "0.8 eV"}}, "failed": {"a barrier's change between two metals on one substrate": "an error of 0.44 eV, against a bar of 0.40 and 0.38 for predicting no change", "work of separation": "an error in a change of 1.04 J/m², against a bar of 0.45 and 0.54 for predicting no change"}}, "known_limit": "Against measurements of liquid metals on crystals with a gap, this method's works of separation did worse than predicting no change. They are those of ideal, clean faces, and can be many times the measured ones, above all on diamond, SiC and nitrides.", "warnings": ["The 4f electrons of Pr are held in the core, as for a trivalent atom, by pslibrary's PAW files with an added f projector that was set by agreement with VASP.", "In real Pr₂O₂S, 4f levels can lie inside this gap, which may then be narrower by over 1 eV, with a higher valence edge, and neither code has them.", "Nothing tests how far the two crystals would react in time, or whether this interface could be grown. Other faces, endings or oxygen contents can give very different values."], "substrate": {"formula": "Pr2O2S", "space_group": "P-3m1", "lattice_lengths_A": [3.997, 3.997, 6.865], "face": "(01-11)", "cells_in_the_ending": 1, "outer_planes_before_relaxing": "O, PrS at 0.8 Å, Pr at 1.1 Å, O at 1.8 Å", "on_the_relaxed_bare_face": "each element's outermost atom lies at a depth of 0.0 Å for O, 0.6 Å for Pr and 0.6 Å for S", "hse06_gap_eV": 3.88, "r2scan_rvv10_gap_without_spin_orbit_coupling_eV": 3.16, "spin_orbit_coupling_included": true, "bare_ionisation_energy_eV": 5.8, "bare_electron_affinity_eV": 1.93}, "film": {"formula": "NbRu", "space_group": "P4/mmm", "lattice_lengths_A": [3.039, 3.039, 3.399], "face": "(111)", "cells_in_the_ending": 1, "outer_planes_before_relaxing": "Ru, Nb at 0.9 Å, Ru at 1.8 Å, Nb at 2.7 Å", "on_the_relaxed_bare_face": "each element's outermost atom lies at a depth of 0.0 Å for Ru and 0.5 Å for Nb", "note": "The lattice lengths are the unstrained crystal's, and the bare levels the strained film's.", "bare_work_function_eV": 4.35}, "fit": "5 cells of NbRu(111) on 3 of Pr₂O₂S(01-11), with [2-1-1] along [1-213], in 92.2 Å² and 160 atoms; the film is strained by +4.7% and +1.9% in the plane and −4.2% along its normal", "values": {"electron_barrier_eV": 1.02, "hole_barrier_eV": 2.85, "work_of_separation_J_per_m2": 1.99, "shortest_distance_across_A": 2.04, "interface_dipole_eV": 1.41}, "standard_errors": {"work_of_separation_J_per_m2": 0.08, "electron_barrier_eV": 0.1, "hole_barrier_eV": 0.1, "interface_dipole_eV": 0.28, "shortest_distance_across_A": 0.04}, "definitions": {"electron_barrier_eV": "The substrate's conduction edge less the Fermi level.", "hole_barrier_eV": "The Fermi level less the substrate's valence edge.", "work_of_separation_J_per_m2": "The energy to part the interface into two relaxed slabs, with the film still strained.", "shortest_distance_across_A": "The shortest distance between an atom of the substrate and one of the film.", "interface_dipole_eV": "How far joining raises the film's levels against the substrate's, from where a common vacuum level puts them.", "standard_errors": "Rough allowances for tied endings, a field in a slab, charge in r²SCAN's bands or a semimetal's gap on the k-mesh. They aren't statistical, and leave out the method's own error."}, "search": ["the learned potential PET-MAD, with D3's dispersion, relaxed 32 placings of 2 pairs of endings, and has a work of separation of 2.00 J/m² for this one", "Pr₂O₂S ends, before relaxing and in one cell of its face, in O, PrS at 0.8 Å, Pr at 1.1 Å, O at 1.8 Å", "NbRu ends, before relaxing and in one cell of its face, in Ru, Nb at 0.9 Å, Ru at 1.8 Å, Nb at 2.7 Å", "the potential has no spin, and was given La in place of Pr"], "other_endings": ["in the same DFT with NbRu ending in Nb, Ru at 0.9 Å, Nb at 1.8 Å, Ru at 2.7 Å, which ranks 0.17 J/m² behind: electron barrier 0.83 eV, hole barrier 3.05 eV, dipole +0.85 eV and work of separation 1.82 J/m², with a bare work function of 3.61 eV for NbRu and Nb–O nearest across (its joined cell's furthest atom, of Nb, moved 1.55 Å; less sure, for a rearranged joined cell)", "another pair of endings ties with the first, in this ranking or in the potential's alone, so its values could have come first"], "bonding": "shortest distance across 2.04 Å (Nb–O, the film's atom first); contacts within 1.17 times their covalent radii and 0.7 Å of both atoms' shortest: Nb–O 2.2 per nm² at 2.04–2.06 Å, Ru–O 3.3 per nm² at 2.15–2.35 Å, Ru–S 3.3 per nm² at 2.41–2.58 Å, Nb–S 2.2 per nm² at 2.79–2.97 Å, Ru–Pr 3.3 per nm² at 2.96–3.70 Å, Nb–Pr 3.3 per nm² at 3.36–3.49 Å", "structure": {"cell_A": [[-1.998, 7.688, 0.0], [-11.991, 0.0, 0.0], [0.0, 0.0, 43.2]], "symbols": "O Pr S Pr O O Pr S Pr O O Pr S Pr O O Pr S Pr O O Pr S Pr O O Pr S Pr O O Pr S Pr O O Pr S Pr O O Pr S Pr O O Pr S Pr O O Pr S Pr O O Pr S Pr O O Pr S Pr O O Pr S Pr O O Pr S Pr O O Pr S Pr O O Pr S Pr O O Pr S Pr O Nb Ru Nb Ru Nb Ru Nb Ru Nb Ru Nb Ru Nb Ru Nb Ru Nb Ru Nb Ru Nb Ru Nb Ru Nb Ru Nb Ru Nb Ru Nb Ru Nb Ru Nb Ru Nb Ru Nb Ru Nb Ru Nb Ru Nb Ru Nb Ru Nb Ru Nb Ru Nb Ru Nb Ru Nb Ru Nb Ru Nb Ru Nb Ru Nb Ru Nb Ru Nb Ru", "substrate_atoms": 90, "positions_from_the_learned_potential_A": [[-4.0, 3.48, 6.75], [-6.0, 2.39, 7.32], [-4.0, 0.07, 7.36], [-4.0, 5.55, 7.74], [-6.0, 4.51, 8.5], [-6.0, 1.89, 9.67], [-4.0, 0.79, 10.42], [-4.0, 6.25, 10.61], [-6.0, 4.01, 10.81], [-4.0, 2.92, 11.55], [-4.0, 0.3, 12.82], [-4.0, 6.91, 13.57], [-6.0, 4.68, 13.73], [-4.0, 2.44, 13.9], [-6.0, 1.36, 14.65], [-4.0, 6.43, 15.91], [-6.0, 5.35, 16.66], [-4.0, 3.12, 16.82], [-6.0, 0.88, 16.99], [-6.0, 7.49, 17.74], [-5.98, 4.9, 19.03], [-3.98, 3.78, 19.75], [-6.0, 1.58, 19.99], [-5.98, 7.05, 20.05], [-3.99, 5.97, 20.84], [-3.92, 3.26, 22.11], [-6.03, 2.29, 22.9], [-8.0, 0.05, 23.0], [-4.06, 5.41, 23.12], [-6.07, 4.52, 23.58], [-11.99, 3.48, 6.75], [-2.0, 2.39, 7.32], [-11.99, 0.07, 7.36], [-11.99, 5.55, 7.74], [-2.0, 4.51, 8.5], [-2.0, 1.89, 9.67], [-11.99, 0.79, 10.42], [-11.99, 6.25, 10.61], [-2.0, 4.01, 10.81], [-11.99, 2.92, 11.55], [-11.99, 0.3, 12.82], [-11.99, 6.91, 13.57], [-2.0, 4.68, 13.73], [-11.99, 2.44, 13.9], [-2.0, 1.36, 14.65], [-11.99, 6.43, 15.91], [-2.0, 5.35, 16.66], [-11.99, 3.12, 16.82], [-2.0, 0.88, 16.99], [-2.0, 7.49, 17.74], [-1.99, 4.9, 19.04], [-11.99, 3.82, 19.82], [-1.97, 1.56, 20.04], [-1.98, 7.03, 20.1], [-12.01, 5.96, 20.94], [-11.99, 3.36, 22.2], [-1.94, 2.23, 22.98], [-3.93, 0.09, 23.61], [-12.0, 5.52, 23.35], [-2.08, 4.56, 24.14], [-8.0, 3.48, 6.75], [-10.0, 2.39, 7.32], [-8.0, 0.07, 7.36], [-8.0, 5.55, 7.74], [-9.99, 4.51, 8.5], [-9.99, 1.89, 9.67], [-8.0, 0.79, 10.42], [-8.0, 6.25, 10.61], [-9.99, 4.01, 10.81], [-7.99, 2.92, 11.55], [-7.99, 0.3, 12.82], [-7.99, 6.91, 13.57], [-9.99, 4.68, 13.73], [-7.99, 2.44, 13.9], [-9.99, 1.36, 14.65], [-7.99, 6.43, 15.91], [-9.99, 5.35, 16.66], [-7.99, 3.12, 16.82], [-9.99, 0.88, 16.99], [-9.99, 7.49, 17.74], [-10.01, 4.9, 19.05], [-8.0, 3.81, 19.74], [-10.02, 1.57, 20.0], [-10.02, 7.05, 20.09], [-7.96, 6.01, 20.81], [-8.11, 3.39, 22.1], [-9.95, 2.26, 22.94], [-11.92, 0.05, 23.47], [-8.06, 5.59, 23.1], [-10.08, 4.38, 24.22], [-10.93, 0.2, 36.45], [-2.84, 5.81, 35.69], [-12.3, 5.3, 35.1], [-2.18, 3.24, 34.03], [-2.81, 5.85, 33.16], [-12.29, 5.32, 32.37], [-2.09, 3.38, 31.4], [-2.69, 6.02, 30.52], [-12.06, 5.64, 29.74], [-1.82, 3.72, 28.71], [-2.51, 6.29, 27.92], [-11.99, 5.75, 27.11], [-1.93, 3.69, 25.99], [-2.57, 6.37, 25.48], [-2.14, 3.28, 36.45], [-4.04, 1.19, 35.69], [-1.51, 0.69, 35.1], [-5.38, 6.31, 34.03], [-4.01, 1.24, 33.16], [-1.5, 0.71, 32.37], [-5.28, 6.46, 31.4], [-3.89, 1.41, 30.52], [-1.27, 1.06, 29.71], [-4.99, 6.9, 28.67], [-3.79, 1.74, 27.94], [-1.23, 1.17, 27.04], [-5.11, 6.89, 26.06], [-3.86, 1.73, 25.53], [-6.54, 1.74, 36.45], [-10.44, 7.34, 35.69], [-7.9, 6.84, 35.1], [-9.77, 4.78, 34.03], [-10.41, 7.39, 33.16], [-7.89, 6.86, 32.37], [-9.68, 4.92, 31.4], [-10.28, 7.56, 30.52], [-7.61, 7.07, 29.7], [-9.44, 5.16, 28.73], [-10.19, 7.64, 27.87], [-7.62, 7.09, 27.13], [-9.4, 5.06, 26.05], [-8.14, 0.16, 25.42], [-5.34, 6.35, 36.45], [-7.24, 4.27, 35.69], [-4.71, 3.77, 35.1], [-6.58, 1.7, 34.03], [-7.21, 4.31, 33.16], [-4.7, 3.78, 32.37], [-6.48, 1.85, 31.4], [-7.08, 4.48, 30.52], [-4.45, 4.11, 29.68], [-6.41, 1.89, 28.83], [-6.8, 4.62, 27.95], [-4.25, 4.43, 27.07], [-6.36, 1.99, 26.23], [-6.9, 4.35, 25.55], [-9.74, 4.81, 36.45], [-11.63, 2.73, 35.69], [-9.1, 2.23, 35.1], [-10.97, 0.16, 34.03], [-11.61, 2.77, 33.16], [-9.09, 2.24, 32.37], [-10.88, 0.31, 31.4], [-11.48, 2.95, 30.52], [-8.9, 2.53, 29.72], [-10.65, 0.65, 28.66], [-11.35, 3.17, 27.92], [-8.82, 2.61, 27.12], [-10.7, 0.64, 25.95], [-11.35, 3.09, 25.54]], "relaxed_positions_A": [[-4.0, 3.48, 6.75], [-6.0, 2.39, 7.32], [-4.0, 0.07, 7.36], [-4.0, 5.55, 7.74], [-6.0, 4.51, 8.5], [-6.0, 1.89, 9.67], [-4.0, 0.79, 10.42], [-4.0, 6.25, 10.61], [-6.0, 4.01, 10.81], [-4.0, 2.92, 11.55], [-4.0, 0.3, 12.82], [-4.0, 6.91, 13.57], [-6.0, 4.68, 13.73], [-4.0, 2.44, 13.9], [-6.0, 1.36, 14.65], [-4.0, 6.43, 15.91], [-6.0, 5.35, 16.66], [-4.0, 3.12, 16.82], [-6.0, 0.88, 16.99], [-6.0, 7.49, 17.74], [-5.98, 4.88, 18.99], [-3.98, 3.78, 19.74], [-5.99, 1.57, 19.94], [-5.98, 7.03, 20.04], [-4.0, 5.97, 20.77], [-3.9, 3.26, 22.05], [-6.01, 2.31, 22.85], [-8.0, -0.0, 22.92], [-4.05, 5.41, 23.06], [-6.06, 4.52, 23.55], [-11.99, 3.48, 6.75], [-2.0, 2.39, 7.32], [-11.99, 0.07, 7.36], [-11.99, 5.55, 7.74], [-2.0, 4.51, 8.5], [-2.0, 1.89, 9.67], [-11.99, 0.79, 10.42], [-11.99, 6.25, 10.61], [-2.0, 4.01, 10.81], [-11.99, 2.92, 11.55], [-11.99, 0.3, 12.82], [-11.99, 6.91, 13.57], [-2.0, 4.68, 13.73], [-11.99, 2.44, 13.9], [-2.0, 1.36, 14.65], [-11.99, 6.43, 15.91], [-2.0, 5.35, 16.66], [-11.99, 3.12, 16.82], [-2.0, 0.88, 16.99], [-2.0, 7.49, 17.74], [-1.98, 4.88, 19.0], [-11.99, 3.81, 19.8], [-1.98, 1.55, 19.97], [-1.98, 7.02, 20.09], [-12.01, 5.95, 20.87], [-11.98, 3.36, 22.14], [-1.92, 2.22, 22.93], [-3.92, 0.07, 23.49], [-11.99, 5.49, 23.3], [-2.08, 4.56, 24.07], [-8.0, 3.48, 6.75], [-10.0, 2.39, 7.32], [-8.0, 0.07, 7.36], [-8.0, 5.55, 7.74], [-9.99, 4.51, 8.5], [-9.99, 1.89, 9.67], [-8.0, 0.79, 10.42], [-8.0, 6.25, 10.61], [-9.99, 4.01, 10.81], [-7.99, 2.92, 11.55], [-7.99, 0.3, 12.82], [-7.99, 6.91, 13.57], [-9.99, 4.68, 13.73], [-7.99, 2.44, 13.9], [-9.99, 1.36, 14.65], [-7.99, 6.43, 15.91], [-9.99, 5.35, 16.66], [-7.99, 3.12, 16.82], [-9.99, 0.88, 16.99], [-9.99, 7.49, 17.74], [-10.01, 4.88, 19.0], [-8.0, 3.81, 19.74], [-10.01, 1.56, 19.94], [-10.02, 7.03, 20.07], [-7.97, 6.0, 20.75], [-8.1, 3.39, 22.05], [-9.94, 2.22, 22.9], [-11.95, -0.01, 23.24], [-8.06, 5.56, 23.07], [-10.06, 4.39, 24.15], [-11.01, 0.13, 36.38], [-2.91, 5.73, 35.62], [-12.37, 5.23, 35.03], [-2.25, 3.16, 33.96], [-2.89, 5.77, 33.09], [-12.36, 5.24, 32.3], [-2.16, 3.31, 31.33], [-2.76, 5.94, 30.46], [-12.11, 5.61, 29.64], [-1.88, 3.71, 28.65], [-2.53, 6.26, 27.87], [-11.98, 5.68, 26.99], [-1.98, 3.66, 25.92], [-2.5, 6.36, 25.4], [-2.21, 3.2, 36.38], [-4.11, 1.12, 35.62], [-1.58, 0.61, 35.03], [-5.45, 6.24, 33.96], [-4.08, 1.16, 33.09], [-1.57, 0.63, 32.3], [-5.36, 6.38, 31.33], [-3.96, 1.33, 30.46], [-1.33, 1.03, 29.6], [-5.04, 6.85, 28.63], [-3.82, 1.72, 27.9], [-1.23, 1.12, 26.95], [-5.13, 6.89, 26.02], [-3.85, 1.72, 25.47], [-6.61, 1.66, 36.38], [-10.51, 7.27, 35.62], [-7.98, 6.76, 35.03], [-9.85, 4.7, 33.96], [-10.48, 7.31, 33.09], [-7.97, 6.78, 32.3], [-9.75, 4.85, 31.33], [-10.35, 7.48, 30.46], [-7.66, 6.98, 29.59], [-9.49, 5.08, 28.71], [-10.24, 7.53, 27.76], [-7.63, 7.04, 27.03], [-9.42, 4.91, 26.01], [-8.18, 0.26, 25.32], [-5.41, 6.28, 36.38], [-7.31, 4.19, 35.62], [-4.78, 3.69, 35.03], [-6.65, 1.62, 33.96], [-7.28, 4.23, 33.09], [-4.77, 3.7, 32.3], [-6.56, 1.77, 31.33], [-7.16, 4.41, 30.46], [-4.51, 4.03, 29.56], [-6.52, 1.73, 28.79], [-6.85, 4.5, 27.91], [-4.25, 4.48, 26.99], [-6.37, 1.9, 26.16], [-6.85, 4.25, 25.53], [-9.81, 4.74, 36.38], [-11.71, 2.65, 35.62], [-9.18, 2.15, 35.03], [-11.05, 0.09, 33.96], [-11.68, 2.7, 33.09], [-9.16, 2.17, 32.3], [-10.95, 0.23, 31.33], [-11.55, 2.87, 30.46], [-8.98, 2.45, 29.6], [-10.66, 0.6, 28.61], [-11.43, 3.12, 27.85], [-8.85, 2.57, 27.03], [-10.72, 0.58, 25.89], [-11.43, 3.02, 25.48]], "largest_force_eV_per_A": 0.053}, "run_times": ["structure search with the learned potential PET-MAD and D3 (160 atoms): 221 s on 16 vCPUs (AMD EPYC).", "r²SCAN+rVV10 potentials and edges of a bulk crystal in our DFT code (5 atoms): 5 s on 16 vCPUs (AMD EPYC).", "HSE06 band edges of a bulk crystal in our DFT code (5 atoms): 16 s on 16 vCPUs (AMD EPYC).", "r²SCAN+rVV10 relaxation of a slab in our DFT code, 6 runs (70 to 160 atoms): 79 to 1,700 s each on 16 vCPUs (AMD EPYC, Intel Xeon).", "r²SCAN+rVV10 single point of a slab in our DFT code, 2 runs (160 atoms): 207 to 240 s each on 60 vCPUs (Intel Xeon).", "r²SCAN+rVV10 single point of a slab in our DFT code, 3 runs (70 to 90 atoms): 69 to 104 s each on 16 vCPUs (AMD EPYC, Intel Xeon)."]}